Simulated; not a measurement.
{"formula": "Au(AsF6)F", "space_group": "Imma", "property": "effective masses", "method": {"name": "r²SCAN without spin–orbit coupling or phonons, as the bare bands' conductivity masses, averaged over each edge's carriers at 300 K", "program": "The DFT code and BoltzTraP2 26.3.1"}, "notes": ["A carrier's mass is the harmonic mean over directions.", "The distance to the next band is the least at one k-point, among the states within 0.1 eV of the edge.", "Spin–orbit coupling on its heavy atoms can change the masses markedly.", "The moments are held in their order, which a real crystal may have lost at 300 K. Another order, even of nearly the same energy, can halve or double a heavy mass.", "Coordinates of k are in the reciprocal axes of the conventional cell.", "The remaining notes are on the crystal's structure and ground state.", "With spin–orbit coupling a gap in r²SCAN is usually too narrow, so it needn't be nearer the real one than the gap without.", "r²SCAN can choose the wrong magnetic order, or give one to a crystal that really has none."], "caution": "Some of these results are doubtful; see the notes after them.", "structure": {"cell": {"a": 7.406, "b": 11.094, "c": 6.972}, "sites": [["Au", "4c", 0.25, 0.25, 0.25], ["As", "4a", 0, 0, 0], ["F", "4e", 0, 0.25, 0.3691], ["F", "8h", 0, 0.0105, 0.2457], ["F", "16j", 0.1672, 0.1121, 0.9884]], "relaxed_in": "r²SCAN", "starting_structure": "a guess, made by putting other elements into another crystal's structure, and relaxing or resizing it with learned potentials"}, "values": {"electron_mass_mₑ": 3.9, "electron_masses_by_direction_mₑ": {"along a": 1.5, "along b": 11, "along c": 33}, "electron_density_of_states_mass_mₑ": 5.7, "effective_density_of_conduction_states_at_300_K_per_cm3": 3.4e+20, "conduction_bottom_at": "zone-boundary point k = (0.5, 0, 0.5)", "distance_to_the_next_conduction_band_of_its_spin_eV": 2.89, "hole_mass_mₑ": 7.2, "hole_masses_by_direction_mₑ": {"along a": 2.9, "along b": 20, "along c": 48}, "hole_density_of_states_mass_mₑ": 9.3, "effective_density_of_valence_states_at_300_K_per_cm3": 7.1e+20, "valence_top_at": "zone-boundary point k = (0, 1, 0)", "distance_to_the_next_valence_band_of_its_spin_eV": 0.19}, "ground_state": {"method": "r²SCAN", "program": "dft", "energy_above_hull_meV_per_atom": 16, "magnetic_order": "antiferromagnetic"}, "notes_on_the_results": {"notes": ["The gap of these bands, 1.02 eV, is well under HSE06's, 2.64, so their edges may be other states than the real ones, or have other shapes.", "The remaining notes are on the crystal's structure and ground state.", "Another structure of this formula, one built by analogy with a form of HgAsF₇, in space group P2_1/c, lies 13 meV per atom below the crystal.", "Without a U, the gap in r²SCAN of a compound with moments on an open d shell can be several times too narrow."], "on_the_method": {"known_error": "We have no test on magnets or on bands as narrow as its electrons' and holes', whose masses depend strongly on the functional, and whose real carriers often hop as small polarons."}}, "run_times": {"this_property": ["r²SCAN single point with band energies, 4 runs (18 atoms, 144 k-points, spin-polarised): from 28 s (bands at 56 k-points) to 74 s (bands at 320 k-points) on 16 vCPUs (AMD EPYC), summing to 3.6 min.", "BoltzTraP2, band interpolation and Boltzmann transport (18 atoms, 6 bands, 310 irreducible k-points): 4 s on 4 vCPUs (AMD EPYC).", "Together these used 58 vCPU-minutes."]}}